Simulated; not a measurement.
{"formula": "Gd(SeO3)Br", "space_group": "Pnma", "property": "magnetic ordering temperature, exchange couplings and magnons", "method": {"name": "r²SCAN fit to collinear orders' energies, with a classical Monte Carlo", "program": "The DFT code and UppASD 6.0.2", "known_error": "Our tests had too few crystals with such spins to give its error."}, "notes": ["These values belong to the calculated collinear order, which may well not be the real one, and another order would have others.", "The couplings are from the energies of collinear orders, with the relaxed crystal held. 15 runs were made, in cells of up to 48 atoms. The k-meshes have 12 to 24 points.", "The model leaves out anisotropy, which can hold a collinear order against a small gain.", "The Curie–Weiss temperature is much rougher than an ordering temperature, and can have the wrong sign where couplings compete.", "A coupling's neighbours are the number of such pairs that an atom of its first site has, on average.", "With the same couplings, quantum spins S would have mean-field and Curie–Weiss temperatures (S + 1)/S times as large as these classical ones.", "The model leaves out the spins' dipolar energy, which matters where they order at a few kelvin.", "The remaining notes are on the crystal's structure and ground state.", "The gap in r²SCAN is typically 20 to 30% too narrow, by our tests.", "r²SCAN can choose the wrong magnetic order, or give one to a crystal that really has none."], "caution": "Some of these results are doubtful; see the notes after them.", "structure": {"cell": {"a": 7.551, "b": 7.011, "c": 9.09}, "sites": [["Gd", "4c", 0.1091, 0.25, 0.0286], ["Se", "4c", 0.2205, 0.25, 0.6322], ["Br", "4c", 0.4522, 0.25, 0.1767], ["O", "4c", 0.2554, 0.25, 0.8143], ["O", "8d", 0.1366, 0.5742, 0.0715]], "relaxed_in": "r²SCAN", "starting_structure": "a guess, made by putting other elements into another crystal's structure, and relaxing or resizing it with learned potentials"}, "values": {"neel_temperature_K": null, "mean_field_temperature_K": null, "curie_weiss_temperature_K": -0.48, "model_keeps_the_order": false, "magnon_bandwidth_meV": null, "mean_spins_with_what_they_induce_μB": {"Gd": 7.0}, "chief_couplings": [{"pair": "Gd–Gd", "distance_Å": 3.91, "neighbours": 2, "spins": "parallel", "J_meV": 0.04}, {"pair": "Gd–Gd", "distance_Å": 5.52, "neighbours": 2, "spins": "opposed", "J_meV": -0.08}, {"pair": "Gd–Gd", "distance_Å": 6.89, "neighbours": 2, "spins": "parallel", "J_meV": 0.0}, {"pair": "Gd–Gd", "distance_Å": 7.01, "neighbours": 2, "spins": "parallel", "J_meV": -0.02}, {"pair": "Gd–Gd", "distance_Å": 7.55, "neighbours": 2, "spins": "parallel", "J_meV": 0.0}]}, "ground_state": {"method": "r²SCAN", "program": "dft", "energy_above_hull_meV_per_atom": 0, "magnetic_order": "antiferromagnetic", "kind_of_order_is_decided_in_this_method": false}, "notes_on_the_results": {"notes": ["They are fitted to E = −Σ J e·e over pairs of unit vectors, so a positive J favours parallel spins. There are 7 couplings, out to 7.6 Å, which take in those of longer bonds. Of the couplings, 2 are too small to tell from none, and taken as none. The fit misses the energies by 0.00 meV per spin, where those energies span 0.24 meV per spin.", "All of one atom's couplings add up to: Gd +0.19 meV. In such a sum each counts as positive where it favours this order. In the model, parallel spins lie 0.16 meV per spin above this order, with the structure held.", "Cooled in UppASD, the model ends in a spiral or canted state, 0.01 meV per spin below this order. That gain is 10.0% of the cooled state's energy. In that state the Gd–Gd pairs at 3.91 Å that are parallel in this order have a mean cosine of +0.50, and the Gd–Gd pairs at 7.01 Å that are parallel in this order have a mean cosine of −0.50.", "In a classical Monte Carlo (UppASD) the cooled state orders at 0.39 K, against 0.83 K in mean field. Since that state isn't the collinear order that was calculated, neither of its temperatures is given as a value.", "The remaining notes are on the crystal's structure and ground state.", "The magnetic order is undecided, since the lowest states are too close to rank with confidence."]}, "run_times": {"this_property": ["r²SCAN single point, 12 runs (spin-polarised): from 12 s (24 atoms, 24 k-points) to 32 s (48 atoms, 12 k-points) on 16 vCPUs (Intel Xeon), summing to 4.8 min.", "r²SCAN single point, 3 runs (24 atoms, 24 k-points, spin-polarised): 80 to 91 s each on 4 vCPUs (Intel Xeon), summing to 4.3 min.", "UppASD, classical Heisenberg Monte Carlo temperature scan with the model's ground state (4 spins and 20 couplings per cell, supercells of some thousands of spins): 28 s on 16 vCPUs (AMD EPYC).", "Together these used 1.7 vCPU-hours."]}}